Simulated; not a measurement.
{"material": "Fd-3m Lu₂Ti₂O₇(110) on Fm-3m HfO₂(110)", "family": "junctions of semiconductors and insulators", "design": {"substrate": "HfO2 Fm-3m", "film": "Lu2Ti2O7", "fit": 1}, "method": "One abrupt interface between two stoichiometric slabs in vacuum, at 0 K, with the film strained to the substrate. Indices are on the axes of each space group's standard setting. Each crystal was relaxed beforehand in r²SCAN+rVV10 in VASP. The learned potential PET-MAD ranked its faces and endings, and with D3 chose the arrangement, and but for magnetic metals and some other magnets set the film's thinning and inner displacements and each slab's far face, which DFT holds as they are. r²SCAN+rVV10 in our DFT code (PAW, 480 eV, dipole correction) relaxed up to 6 Å on each side of the interface, and the same atoms of each slab alone, for up to three pairs of endings. The values are those of the pair with the highest work of separation less the cost of its two cuts, which is the potential's less what the bare slabs gain in DFT. Band edges are those of the unstrained bulk crystals in HSE06, plus any spin–orbit shift from r²SCAN in VASP, lined up by the atoms' potentials in each slab's middle, and followed to the interface along any field there.", "check_against_measurements": {"summary": "The valence offsets were compared with published measurements on 103 pairs, whatever face was measured, and the conduction offsets on 40, many of them derived from measured gaps. They were 0.91 and 0.93 eV off (root mean square). Half of the valence offsets were within 0.38 eV, but 19 missed by over 1 eV, and the worst by 3.9 eV. Sorted afterwards, those with a face that is said to be made neutral by a partly filled plane, or with a warning of a field, did no better than predicting no change, and those with a gap of over 6 eV were about 1.2 eV off. The work and the dipole are unchecked. About a fifth of the library was added after this comparison: most of its magnets, ordered alloys and semimetals, every crystal of over 24 atoms, and those with Pr, Nd or a noble gas.", "properties": {"valence offset": {"bar": "missed, with a mean error in a change of 0.92 eV, against a bar of 0.35 and 1.76 for predicting no change", "least_change_taken_as_resolved": "0.95 eV"}, "conduction offset": {"bar": "missed, with a mean error in a change of 0.70 eV, against a bar of 0.35 and 1.42 for predicting no change", "least_change_taken_as_resolved": "0.95 eV"}}}, "known_limit": "Where our DFT code holds a lanthanide's 4f shell in the core, it uses pslibrary's PAW files with an added f projector. That projector was set by agreement with VASP, so a repeat in VASP isn't wholly independent. Our DFT code often warns that a k-mesh, which is shifted off Γ, lacks the crystal's symmetry. For 107 bulk crystals with that warning, the HSE06 gaps were within 0.1 eV of VASP's. Its effect on the slabs is untested.", "warnings": ["The 4f electrons of Lu are held in the core, as for a trivalent atom, by pslibrary's PAW files with an added f projector that was set by agreement with VASP.", "Nothing tests how far the two crystals would react in time, or whether this interface could be grown. Other faces, endings or oxygen contents can give very different values."], "caution": "Some of these results are doubtful; see the notes after them.", "substrate": {"formula": "HfO2", "space_group": "Fm-3m", "lattice_lengths_A": [5.038, 5.038, 5.038], "face": "(110)", "cells_in_the_ending": 1, "outer_planes_before_relaxing": "HfO₂, HfO₂ at 1.8 Å", "on_the_relaxed_bare_face": "each element's outermost atom lies at a depth of 0.0 Å for O and 0.3 Å for Hf", "hse06_gap_eV": 5.43, "r2scan_rvv10_gap_without_spin_orbit_coupling_eV": 4.29, "spin_orbit_coupling_included": true, "bare_ionisation_energy_eV": 6.62, "bare_electron_affinity_eV": 1.19}, "film": {"formula": "Lu2Ti2O7", "space_group": "Fd-3m", "lattice_lengths_A": [9.937, 9.937, 9.937], "face": "(110)", "cells_in_the_ending": 1, "outer_planes_before_relaxing": "LuTiO₂, O₂ at 0.6 Å, Lu₂Ti₂O₆ at 2.0 Å (the cut goes through a plane of Lu₂Ti₂O₄, and leaves it partly filled, with LuTiO₂)", "on_the_relaxed_bare_face": "each element's outermost atom lies at a depth of 0.0 Å for O, 0.2 Å for Ti and 0.3 Å for Lu", "note": "The lattice lengths are the unstrained crystal's, and the bare levels the strained film's.", "hse06_gap_eV": 4.27, "r2scan_rvv10_gap_without_spin_orbit_coupling_eV": 3.05, "spin_orbit_coupling_included": true, "bare_ionisation_energy_eV": 7.15, "bare_electron_affinity_eV": 2.87}, "fit": "1 cell of Lu₂Ti₂O₇(110) on 4 of HfO₂(110), with [1-10] along [1-10], in 71.8 Å² and 264 atoms; the film is strained by +1.4% and +1.4% in the plane and −0.8% along its normal", "values": {"valence_offset_eV": -0.78, "conduction_offset_eV": -1.94, "work_of_separation_J_per_m2": 2.12, "shortest_distance_across_A": 1.88, "interface_dipole_eV": -0.25, "alignment": "staggered (type II), with the lower conduction edge in Lu₂Ti₂O₇ and the higher valence edge in HfO₂"}, "standard_errors": {}, "definitions": {"valence_offset_eV": "The film's valence edge less the substrate's.", "conduction_offset_eV": "The film's conduction edge less the substrate's.", "work_of_separation_J_per_m2": "The energy to part the interface into two relaxed slabs, with the film still strained.", "shortest_distance_across_A": "The shortest distance between an atom of the substrate and one of the film.", "interface_dipole_eV": "How far joining raises the film's levels against the substrate's, from where a common vacuum level puts them."}, "search": ["the learned potential PET-MAD, with D3's dispersion, relaxed 32 placings, and has a work of separation of 2.11 J/m² for this one", "HfO₂ ends, before relaxing and in one cell of its face, in HfO₂, HfO₂ at 1.8 Å", "Lu₂Ti₂O₇ ends, before relaxing and in one cell of its face, in LuTiO₂, O₂ at 0.6 Å, Lu₂Ti₂O₆ at 2.0 Å (the cut goes through a plane of Lu₂Ti₂O₄, and leaves it partly filled, with LuTiO₂)"], "other_endings": [], "bonding": "shortest distance across 1.88 Å (Ti–O, the film's atom first); contacts within 1.17 times their covalent radii and 0.7 Å of both atoms' shortest: Ti–O 2.8 per nm² at 1.88–2.04 Å, O–Hf 5.6 per nm² at 2.10–2.23 Å, Lu–O 2.8 per nm² at 2.20–2.24 Å", "structure": {"cell_A": [[7.125, 0.0, 0.0], [0.0, 10.076, 0.0], [0.0, 0.0, 56.0]], "symbols": "Hf O O Hf O O Hf O O Hf O O Hf O O Hf O O Hf O O Hf O O Hf O O Hf O O Hf O O Hf O O Hf O O Hf O O Hf O O Hf O O Hf O O Hf O O Hf O O Hf O O Hf O O Hf O O Hf O O Hf O O Hf O O Hf O O Hf O O Hf O O Hf O O Hf O O Hf O O Hf O O Hf O O Hf O O Hf O O Hf O O Hf O O Hf O O Hf O O Hf O O Hf O O Hf O O Hf O O Hf O O O O Lu Ti O O Lu Lu Ti Ti O O O O O O O O O O Lu Lu Ti Ti O O O O Lu Lu Ti Ti O O O O O O O O O O Lu Lu Ti Ti O O O O Lu Lu Ti Ti O O O O O O O O O O Lu Lu Ti Ti O O O O Lu Lu Ti Ti O O O O O O O O O O Lu Lu Ti Ti O O O O Lu Lu Ti Ti O O O O O O O O O O Lu Lu Ti Ti O O O O Lu Lu Ti Ti O O O O O O O O Lu Ti O O", "substrate_atoms": 132, "positions_from_the_learned_potential_A": [[3.56, 10.07, 7.87], [1.78, 1.21, 7.62], [1.78, 3.82, 7.61], [1.78, 2.52, 9.27], [3.56, 3.76, 9.44], [0.0, 1.26, 9.44], [7.12, 0.0, 11.29], [1.78, 1.26, 11.22], [1.78, 3.78, 11.22], [1.78, 2.52, 13.01], [0.0, 3.78, 13.01], [3.56, 1.26, 13.01], [0.0, 0.0, 14.79], [1.78, 1.26, 14.79], [1.78, 3.78, 14.79], [1.78, 2.52, 16.57], [0.0, 3.78, 16.57], [0.0, 1.26, 16.57], [0.0, 0.0, 18.35], [1.78, 1.26, 18.35], [1.78, 3.78, 18.35], [1.78, 2.52, 20.13], [0.0, 3.78, 20.13], [0.0, 1.26, 20.13], [7.12, 10.05, 21.89], [1.78, 1.42, 21.97], [1.78, 3.95, 21.86], [1.78, 2.51, 23.71], [0.08, 3.66, 23.7], [7.0, 1.11, 23.71], [0.02, 10.05, 25.41], [1.78, 1.3, 25.35], [1.78, 3.77, 25.6], [3.56, 5.03, 7.87], [1.78, 6.25, 7.62], [1.78, 8.86, 7.61], [1.78, 7.55, 9.27], [3.56, 8.8, 9.44], [0.0, 6.3, 9.44], [7.12, 5.04, 11.29], [1.78, 6.3, 11.22], [1.78, 8.82, 11.22], [1.78, 7.56, 13.01], [0.0, 8.82, 13.01], [3.56, 6.3, 13.01], [0.0, 5.04, 14.79], [1.78, 6.3, 14.79], [1.78, 8.82, 14.79], [1.78, 7.56, 16.57], [0.0, 8.82, 16.57], [0.0, 6.3, 16.57], [0.0, 5.04, 18.35], [1.78, 6.3, 18.35], [1.78, 8.82, 18.35], [1.78, 7.56, 20.13], [0.0, 8.82, 20.13], [0.0, 6.3, 20.13], [0.01, 5.11, 21.89], [1.78, 6.47, 21.97], [1.78, 9.0, 21.87], [1.78, 7.5, 23.95], [0.03, 8.65, 23.74], [7.1, 6.16, 23.73], [0.02, 4.95, 25.38], [1.78, 6.22, 25.57], [1.78, 8.91, 25.59], [0.0, 10.07, 7.87], [5.34, 1.21, 7.62], [5.34, 3.82, 7.61], [5.35, 2.52, 9.27], [0.0, 3.76, 9.44], [3.56, 1.26, 9.44], [3.56, 0.0, 11.29], [5.34, 1.26, 11.22], [5.34, 3.78, 11.22], [5.34, 2.52, 13.01], [3.56, 3.78, 13.01], [7.12, 1.26, 13.01], [3.56, 0.0, 14.79], [5.34, 1.26, 14.79], [5.34, 3.78, 14.79], [5.34, 2.52, 16.57], [3.56, 3.78, 16.57], [3.56, 1.26, 16.57], [3.56, 0.0, 18.35], [5.34, 1.26, 18.35], [5.34, 3.78, 18.35], [5.34, 2.52, 20.13], [3.56, 3.78, 20.13], [3.56, 1.26, 20.13], [3.57, 10.05, 21.89], [5.34, 1.42, 21.87], [5.34, 3.93, 21.98], [5.34, 2.49, 23.66], [3.48, 3.65, 23.71], [3.69, 1.11, 23.71], [3.55, 10.05, 25.4], [5.34, 1.49, 25.64], [5.34, 3.85, 25.3], [0.0, 5.03, 7.87], [5.34, 6.25, 7.62], [5.34, 8.86, 7.61], [5.35, 7.55, 9.27], [0.0, 8.8, 9.44], [3.56, 6.3, 9.44], [3.56, 5.04, 11.29], [5.34, 6.3, 11.22], [5.34, 8.82, 11.22], [5.34, 7.56, 13.01], [3.56, 8.82, 13.01], [7.12, 6.3, 13.01], [3.56, 5.04, 14.79], [5.34, 6.3, 14.79], [5.34, 8.82, 14.79], [5.34, 7.56, 16.57], [3.56, 8.82, 16.57], [3.56, 6.3, 16.57], [3.56, 5.04, 18.35], [5.34, 6.3, 18.35], [5.34, 8.82, 18.35], [5.34, 7.56, 20.13], [3.56, 8.82, 20.13], [3.56, 6.3, 20.13], [3.55, 5.11, 21.89], [5.34, 6.46, 21.94], [5.34, 8.98, 21.91], [5.34, 7.48, 23.97], [3.54, 8.64, 23.74], [3.59, 6.16, 23.73], [3.54, 4.95, 25.38], [5.34, 6.27, 25.63], [5.34, 9.0, 25.51], [0.18, 8.77, 48.38], [3.37, 8.77, 48.39], [5.34, 7.34, 48.05], [1.78, 7.79, 48.1], [3.19, 6.28, 47.92], [0.37, 6.28, 47.92], [3.54, 9.91, 46.42], [0.01, 9.91, 46.42], [3.48, 5.15, 46.48], [0.07, 5.14, 46.48], [5.34, 8.51, 46.36], [1.78, 1.01, 46.44], [1.78, 4.27, 46.58], [5.34, 5.34, 46.91], [1.78, 8.28, 46.38], [5.34, 1.29, 46.6], [3.38, 6.23, 45.02], [3.87, 3.6, 45.24], [6.82, 3.59, 45.25], [0.17, 6.22, 45.02], [1.78, 2.6, 45.08], [5.34, 7.62, 44.47], [1.78, 7.52, 44.57], [5.34, 2.31, 45.07], [0.32, 8.69, 44.35], [6.76, 1.13, 44.41], [3.91, 1.13, 44.41], [3.23, 8.69, 44.35], [7.06, 4.81, 42.97], [3.63, 4.8, 42.98], [0.02, 10.07, 42.95], [3.55, 10.07, 42.95], [1.78, 3.63, 43.06], [5.34, 6.15, 42.92], [5.34, 9.15, 42.92], [1.78, 0.66, 42.9], [5.34, 3.27, 43.02], [1.77, 6.58, 43.0], [6.83, 1.19, 41.5], [0.29, 8.74, 41.5], [3.27, 8.74, 41.5], [3.85, 1.19, 41.5], [5.34, 7.48, 41.22], [1.78, 2.45, 41.22], [5.34, 2.44, 41.22], [1.78, 7.48, 41.22], [3.85, 3.7, 40.94], [3.27, 6.22, 40.94], [0.29, 6.23, 40.94], [6.83, 3.7, 40.94], [3.56, 10.0, 39.48], [7.12, 10.0, 39.48], [3.56, 4.96, 39.48], [7.12, 4.96, 39.48], [5.34, 8.75, 39.48], [1.78, 1.17, 39.48], [1.78, 4.16, 39.47], [5.34, 5.76, 39.48], [1.78, 8.28, 39.48], [5.34, 1.64, 39.48], [3.27, 6.22, 38.01], [3.86, 3.7, 38.02], [6.83, 3.7, 38.02], [0.28, 6.23, 38.01], [1.78, 2.44, 37.73], [5.34, 7.48, 37.73], [1.78, 7.48, 37.73], [5.34, 2.44, 37.74], [0.29, 8.74, 37.45], [6.83, 1.18, 37.45], [3.85, 1.19, 37.45], [3.27, 8.74, 37.45], [7.12, 4.96, 35.99], [3.56, 4.96, 35.99], [7.12, 10.0, 35.99], [3.56, 10.0, 35.99], [1.78, 3.72, 35.99], [5.34, 6.21, 35.99], [5.34, 9.2, 35.99], [1.78, 0.72, 35.99], [5.34, 3.24, 35.99], [1.78, 6.67, 35.99], [6.83, 1.19, 34.53], [0.29, 8.74, 34.53], [3.27, 8.74, 34.53], [3.85, 1.19, 34.53], [5.34, 7.48, 34.25], [1.78, 2.45, 34.24], [5.34, 2.44, 34.25], [1.78, 7.48, 34.25], [3.85, 3.7, 33.97], [3.27, 6.22, 33.97], [0.29, 6.23, 33.96], [6.83, 3.7, 33.97], [3.55, 9.98, 32.62], [0.0, 9.98, 32.63], [3.6, 4.99, 32.53], [0.0, 4.98, 32.53], [5.34, 8.69, 32.39], [1.78, 1.13, 32.6], [1.78, 4.09, 32.47], [5.34, 5.63, 32.61], [1.78, 8.35, 32.4], [5.34, 1.62, 32.53], [3.24, 6.27, 31.12], [3.94, 3.7, 30.98], [6.74, 3.71, 30.98], [0.31, 6.27, 31.12], [1.78, 2.41, 30.83], [5.35, 7.7, 30.36], [1.78, 7.4, 30.54], [5.34, 2.42, 30.77], [0.35, 8.62, 30.0], [6.9, 1.1, 30.69], [3.78, 1.1, 30.7], [3.21, 8.63, 30.0], [0.08, 5.01, 29.2], [3.47, 5.01, 29.2], [7.08, 0.14, 29.13], [3.61, 0.14, 29.13], [1.78, 3.61, 29.1], [5.34, 6.03, 29.09], [5.34, 9.46, 28.97], [1.78, 0.87, 29.19], [5.34, 2.3, 28.9], [1.78, 6.37, 28.96], [0.07, 0.78, 27.34], [3.49, 0.78, 27.34], [1.78, 2.3, 27.32], [5.34, 2.75, 27.04], [3.82, 3.86, 27.28], [6.86, 3.86, 27.28]], "relaxed_positions_A": [[3.56, 10.07, 7.87], [1.78, 1.21, 7.62], [1.78, 3.82, 7.61], [1.78, 2.52, 9.27], [3.56, 3.76, 9.44], [0.0, 1.26, 9.44], [7.12, 0.0, 11.29], [1.78, 1.26, 11.22], [1.78, 3.78, 11.22], [1.78, 2.52, 13.01], [0.0, 3.78, 13.01], [3.56, 1.26, 13.01], [0.0, 0.0, 14.79], [1.78, 1.26, 14.79], [1.78, 3.78, 14.79], [1.78, 2.52, 16.57], [0.0, 3.78, 16.57], [0.0, 1.26, 16.57], [0.0, 0.0, 18.35], [1.78, 1.26, 18.35], [1.78, 3.78, 18.35], [1.78, 2.52, 20.13], [0.0, 3.78, 20.13], [0.0, 1.26, 20.13], [7.12, 10.05, 21.89], [1.78, 1.41, 21.97], [1.78, 3.95, 21.87], [1.78, 2.51, 23.72], [0.08, 3.66, 23.71], [7.0, 1.12, 23.72], [0.03, 10.04, 25.4], [1.78, 1.3, 25.37], [1.78, 3.76, 25.62], [3.56, 5.03, 7.87], [1.78, 6.25, 7.62], [1.78, 8.86, 7.61], [1.78, 7.55, 9.27], [3.56, 8.8, 9.44], [0.0, 6.3, 9.44], [7.12, 5.04, 11.29], [1.78, 6.3, 11.22], [1.78, 8.82, 11.22], [1.78, 7.56, 13.01], [0.0, 8.82, 13.01], [3.56, 6.3, 13.01], [0.0, 5.04, 14.79], [1.78, 6.3, 14.79], [1.78, 8.82, 14.79], [1.78, 7.56, 16.57], [0.0, 8.82, 16.57], [0.0, 6.3, 16.57], [0.0, 5.04, 18.35], [1.78, 6.3, 18.35], [1.78, 8.82, 18.35], [1.78, 7.56, 20.13], [0.0, 8.82, 20.13], [0.0, 6.3, 20.13], [0.01, 5.11, 21.89], [1.78, 6.47, 21.97], [1.78, 8.99, 21.88], [1.78, 7.51, 23.92], [0.03, 8.65, 23.73], [7.09, 6.17, 23.73], [0.03, 4.95, 25.38], [1.78, 6.22, 25.54], [1.78, 8.9, 25.58], [0.0, 10.07, 7.87], [5.34, 1.21, 7.62], [5.34, 3.82, 7.61], [5.35, 2.52, 9.27], [0.0, 3.76, 9.44], [3.56, 1.26, 9.44], [3.56, 0.0, 11.29], [5.34, 1.26, 11.22], [5.34, 3.78, 11.22], [5.34, 2.52, 13.01], [3.56, 3.78, 13.01], [7.12, 1.26, 13.01], [3.56, 0.0, 14.79], [5.34, 1.26, 14.79], [5.34, 3.78, 14.79], [5.34, 2.52, 16.57], [3.56, 3.78, 16.57], [3.56, 1.26, 16.57], [3.56, 0.0, 18.35], [5.34, 1.26, 18.35], [5.34, 3.78, 18.35], [5.34, 2.52, 20.13], [3.56, 3.78, 20.13], [3.56, 1.26, 20.13], [3.57, 10.05, 21.89], [5.34, 1.42, 21.88], [5.34, 3.93, 21.99], [5.34, 2.5, 23.67], [3.49, 3.66, 23.71], [3.68, 1.12, 23.72], [3.54, 10.04, 25.4], [5.34, 1.49, 25.65], [5.34, 3.85, 25.31], [0.0, 5.03, 7.87], [5.34, 6.25, 7.62], [5.34, 8.86, 7.61], [5.35, 7.55, 9.27], [0.0, 8.8, 9.44], [3.56, 6.3, 9.44], [3.56, 5.04, 11.29], [5.34, 6.3, 11.22], [5.34, 8.82, 11.22], [5.34, 7.56, 13.01], [3.56, 8.82, 13.01], [7.12, 6.3, 13.01], [3.56, 5.04, 14.79], [5.34, 6.3, 14.79], [5.34, 8.82, 14.79], [5.34, 7.56, 16.57], [3.56, 8.82, 16.57], [3.56, 6.3, 16.57], [3.56, 5.04, 18.35], [5.34, 6.3, 18.35], [5.34, 8.82, 18.35], [5.34, 7.56, 20.13], [3.56, 8.82, 20.13], [3.56, 6.3, 20.13], [3.56, 5.11, 21.89], [5.34, 6.46, 21.94], [5.34, 8.98, 21.91], [5.34, 7.49, 23.96], [3.54, 8.65, 23.73], [3.59, 6.17, 23.73], [3.53, 4.95, 25.38], [5.34, 6.27, 25.62], [5.34, 9.0, 25.5], [0.18, 8.76, 48.34], [3.37, 8.77, 48.34], [5.35, 7.33, 48.0], [1.78, 7.79, 48.06], [3.19, 6.28, 47.87], [0.37, 6.27, 47.88], [3.55, 9.91, 46.38], [0.01, 9.91, 46.38], [3.49, 5.14, 46.43], [0.08, 5.14, 46.44], [5.34, 8.5, 46.32], [1.78, 1.01, 46.4], [1.78, 4.26, 46.54], [5.34, 5.33, 46.87], [1.78, 8.28, 46.34], [5.34, 1.28, 46.55], [3.38, 6.22, 44.97], [3.87, 3.59, 45.2], [6.82, 3.59, 45.21], [0.18, 6.22, 44.98], [1.78, 2.6, 45.04], [5.34, 7.62, 44.42], [1.78, 7.51, 44.53], [5.35, 2.31, 45.02], [0.32, 8.68, 44.31], [6.76, 1.13, 44.36], [3.91, 1.13, 44.36], [3.23, 8.68, 44.3], [7.06, 4.81, 42.93], [3.63, 4.8, 42.94], [0.02, 10.07, 42.9], [3.55, 10.07, 42.9], [1.78, 3.63, 43.02], [5.34, 6.14, 42.88], [5.34, 9.15, 42.88], [1.78, 0.65, 42.85], [5.35, 3.27, 42.97], [1.77, 6.58, 42.95], [6.83, 1.18, 41.45], [0.3, 8.73, 41.46], [3.27, 8.73, 41.46], [3.85, 1.19, 41.46], [5.34, 7.47, 41.17], [1.78, 2.44, 41.17], [5.34, 2.44, 41.17], [1.78, 7.48, 41.18], [3.86, 3.7, 40.89], [3.27, 6.22, 40.89], [0.29, 6.22, 40.89], [6.83, 3.7, 40.89], [3.56, 10.0, 39.43], [7.13, 9.99, 39.43], [3.56, 4.96, 39.43], [7.12, 4.96, 39.43], [5.34, 8.75, 39.43], [1.78, 1.17, 39.43], [1.78, 4.16, 39.43], [5.34, 5.76, 39.43], [1.78, 8.28, 39.43], [5.34, 1.63, 39.43], [3.27, 6.22, 37.97], [3.86, 3.7, 37.97], [6.83, 3.7, 37.97], [0.29, 6.22, 37.97], [1.78, 2.44, 37.69], [5.34, 7.48, 37.69], [1.78, 7.48, 37.69], [5.34, 2.44, 37.69], [0.29, 8.73, 37.41], [6.83, 1.18, 37.41], [3.85, 1.18, 37.41], [3.27, 8.73, 37.41], [7.12, 4.96, 35.95], [3.56, 4.95, 35.95], [7.13, 10.0, 35.94], [3.56, 10.0, 35.94], [1.78, 3.71, 35.95], [5.34, 6.2, 35.94], [5.34, 9.2, 35.94], [1.78, 0.72, 35.95], [5.34, 3.24, 35.95], [1.78, 6.67, 35.94], [6.83, 1.18, 34.48], [0.3, 8.73, 34.49], [3.27, 8.73, 34.48], [3.85, 1.19, 34.48], [5.34, 7.47, 34.2], [1.78, 2.44, 34.2], [5.34, 2.44, 34.2], [1.78, 7.48, 34.2], [3.86, 3.7, 33.92], [3.27, 6.22, 33.92], [0.29, 6.22, 33.92], [6.83, 3.7, 33.92], [3.54, 9.97, 32.6], [0.01, 9.98, 32.6], [3.59, 4.98, 32.48], [0.0, 4.97, 32.48], [5.34, 8.7, 32.37], [1.78, 1.12, 32.59], [1.78, 4.06, 32.44], [5.35, 5.64, 32.58], [1.78, 8.36, 32.38], [5.34, 1.59, 32.5], [3.23, 6.26, 31.09], [3.95, 3.71, 30.95], [6.73, 3.71, 30.95], [0.33, 6.26, 31.09], [1.78, 2.39, 30.82], [5.34, 7.7, 30.35], [1.78, 7.39, 30.5], [5.34, 2.4, 30.75], [0.33, 8.62, 30.0], [6.93, 1.11, 30.7], [3.76, 1.11, 30.7], [3.23, 8.62, 30.0], [0.09, 5.0, 29.21], [3.47, 5.0, 29.21], [7.08, 0.15, 29.12], [3.6, 0.15, 29.12], [1.78, 3.61, 29.11], [5.34, 6.01, 29.13], [5.34, 9.46, 29.0], [1.78, 0.88, 29.19], [5.34, 2.26, 28.9], [1.78, 6.35, 28.94], [0.09, 0.78, 27.34], [3.48, 0.78, 27.34], [1.78, 2.3, 27.33], [5.34, 2.76, 27.04], [3.82, 3.86, 27.3], [6.87, 3.86, 27.3]], "largest_force_eV_per_A": 0.018}, "notes_on_the_results": {"warnings": ["Lu₂Ti₂O₇'s bare levels, and so the dipole, are those of its partly filled plane, and may be far from a real surface's. So may the line-up, where the crystals hardly bond.", "The crystals have begun to react or mix, and the values include that. These atoms have lost at least half of their shortest bonds to their own crystal, and are bonded to the other: 2 O of Lu₂Ti₂O₇ (from Ti to Hf)."]}, "run_times": ["structure search with the learned potential PET-MAD and D3 (264 atoms): 737 s on 16 vCPUs (Intel Xeon).", "r²SCAN+rVV10 potentials and edges of a bulk crystal in our DFT code (3 atoms): 7 s on 16 vCPUs (Intel Xeon).", "HSE06 band edges of a bulk crystal in our DFT code (3 atoms): 8 s on 16 vCPUs (Intel Xeon).", "r²SCAN+rVV10 potentials and edges of a bulk crystal in our DFT code (22 atoms): 30 s on 16 vCPUs (AMD EPYC).", "HSE06 band edges of a bulk crystal in our DFT code (22 atoms): 35 s on 60 vCPUs (AMD EPYC).", "r²SCAN+rVV10 relaxation of a slab in our DFT code, 3 runs (132 to 264 atoms): 774 to 4,724 s each on 16 vCPUs (Intel Xeon).", "r²SCAN+rVV10 single point of a slab in our DFT code, 2 runs (132 to 264 atoms): 315 to 5,481 s each on 16 vCPUs (Intel Xeon).", "r²SCAN+rVV10 relaxation of a slab in our DFT code (132 atoms): 94 s on 16 vCPUs (Intel Xeon).", "r²SCAN+rVV10 single point of a slab in our DFT code (132 atoms): 198 s on 16 vCPUs (Intel Xeon)."]}